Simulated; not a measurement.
{"material": "Fddd Sc₂Se₃(001) on Fm-3m Ar(100)", "family": "junctions of semiconductors and insulators", "design": {"substrate": "Ar", "film": "Sc2Se3", "fit": 1}, "method": "One abrupt interface between two stoichiometric slabs in vacuum, at 0 K, with the film strained to the substrate. Indices are on the axes of each space group's standard setting. Each crystal was relaxed beforehand in r²SCAN+rVV10 in VASP. The learned potential PET-MAD ranked its faces and endings, and with D3 chose the arrangement, and but for magnetic metals and some other magnets set the film's thinning and inner displacements and each slab's far face, which DFT holds as they are. r²SCAN+rVV10 in our DFT code (PAW, 480 eV, dipole correction) relaxed up to 6 Å on each side of the interface, and the same atoms of each slab alone, for up to three pairs of endings. The values are those of the pair with the highest work of separation less the cost of its two cuts, which is the potential's less what the bare slabs gain in DFT. Band edges are those of the unstrained bulk crystals in HSE06, plus any spin–orbit shift from r²SCAN in VASP, lined up by the atoms' potentials in each slab's middle, and followed to the interface along any field there.", "check_against_measurements": {"summary": "The valence offsets were compared with published measurements on 103 pairs, whatever face was measured, and the conduction offsets on 40, many of them derived from measured gaps. They were 0.91 and 0.93 eV off (root mean square). Half of the valence offsets were within 0.38 eV, but 19 missed by over 1 eV, and the worst by 3.9 eV. Sorted afterwards, those with a face that is said to be made neutral by a partly filled plane, or with a warning of a field, did no better than predicting no change, and those with a gap of over 6 eV were about 1.2 eV off. The work and the dipole are unchecked. About a fifth of the library was added after this comparison: most of its magnets, ordered alloys and semimetals, every crystal of over 24 atoms, and those with Pr, Nd or a noble gas.", "properties": {"valence offset": {"bar": "missed, with a mean error in a change of 0.92 eV, against a bar of 0.35 and 1.76 for predicting no change", "least_change_taken_as_resolved": "0.95 eV"}, "conduction offset": {"bar": "missed, with a mean error in a change of 0.70 eV, against a bar of 0.35 and 1.42 for predicting no change", "least_change_taken_as_resolved": "0.95 eV"}}}, "known_limit": "Our DFT code often warns that a k-mesh, which is shifted off Γ, lacks the crystal's symmetry. For 107 bulk crystals with that warning, the HSE06 gaps were within 0.1 eV of VASP's. Its effect on the slabs is untested.", "warnings": ["Nothing tests how far the two crystals would react in time, or whether this interface could be grown. Other faces, endings or oxygen contents can give very different values."], "caution": "Some of these results are doubtful; see the notes after them.", "substrate": {"formula": "Ar", "space_group": "Fm-3m", "lattice_lengths_A": [5.176, 5.176, 5.176], "face": "(100)", "cells_in_the_ending": 1, "outer_planes_before_relaxing": "Ar, Ar at 2.6 Å", "hse06_gap_eV": 10.41, "r2scan_rvv10_gap_without_spin_orbit_coupling_eV": 9.53, "spin_orbit_coupling_included": false, "bare_ionisation_energy_eV": 10.9, "bare_electron_affinity_eV": 0.49}, "film": {"formula": "Sc2Se3", "space_group": "Fddd", "lattice_lengths_A": [7.689, 10.84, 23.003], "face": "(001)", "cells_in_the_ending": 1, "outer_planes_before_relaxing": "ScSe₂, Sc₂Se₂ at 1.9 Å", "on_the_relaxed_bare_face": "each element's outermost atom lies at a depth of 0.0 Å for Se and 0.4 Å for Sc", "note": "The lattice lengths are the unstrained crystal's, and the bare levels the strained film's.", "hse06_gap_eV": 1.25, "r2scan_rvv10_gap_without_spin_orbit_coupling_eV": 0.9, "spin_orbit_coupling_included": true, "bare_ionisation_energy_eV": 5.38, "bare_electron_affinity_eV": 4.13}, "fit": "2 cells of Sc₂Se₃(001) on 6 of Ar(100), with [100] along [011], in 80.4 Å² and 122 atoms; the film is strained by +1.3% and −4.8% in the plane and +1.4% along its normal", "values": {"valence_offset_eV": 6.17, "conduction_offset_eV": -2.99, "work_of_separation_J_per_m2": 0.15, "shortest_distance_across_A": 3.13, "interface_dipole_eV": 0.65, "alignment": "straddling (type I), with the lower conduction edge in Sc₂Se₃ and the higher valence edge in Sc₂Se₃"}, "standard_errors": {}, "definitions": {"valence_offset_eV": "The film's valence edge less the substrate's.", "conduction_offset_eV": "The film's conduction edge less the substrate's.", "work_of_separation_J_per_m2": "The energy to part the interface into two relaxed slabs, with the film still strained.", "shortest_distance_across_A": "The shortest distance between an atom of the substrate and one of the film.", "interface_dipole_eV": "How far joining raises the film's levels against the substrate's, from where a common vacuum level puts them."}, "search": ["the learned potential PET-MAD, with D3's dispersion, relaxed 32 placings, and has a work of separation of 0.11 J/m² for this one", "Sc₂Se₃ ends, before relaxing and in one cell of its face, in ScSe₂, Sc₂Se₂ at 1.9 Å"], "other_endings": [], "bonding": "shortest distance across 3.13 Å (Sc–Ar, the film's atom first); contacts within 1.17 times their covalent radii and 0.7 Å of both atoms' shortest: Sc–Ar 5.0 per nm² at 3.13–3.17 Å", "structure": {"cell_A": [[7.321, 0.0, 0.0], [0.0, 10.981, 0.0], [0.0, 0.0, 53.76]], "symbols": "Ar Ar Ar Ar Ar Ar Ar Ar Ar Ar Ar Ar Ar Ar Ar Ar Ar Ar Ar Ar Ar Ar Ar Ar Ar Ar Ar Ar Ar Ar Ar Ar Ar Ar Ar Ar Ar Ar Ar Ar Ar Ar Sc Se Se Sc Se Se Sc Se Se Sc Sc Se Se Sc Se Se Sc Se Se Sc Sc Se Se Sc Se Se Sc Se Se Sc Sc Se Se Sc Se Se Sc Se Se Sc Sc Se Se Sc Se Se Sc Se Se Sc Sc Se Se Sc Se Se Sc Se Se Sc Sc Se Se Sc Se Se Sc Se Se Sc Sc Se Se Sc Se Se Sc Se Se Sc", "substrate_atoms": 42, "positions_from_the_learned_potential_A": [[7.26, 10.97, 6.62], [1.8, 1.82, 9.36], [0.0, 0.0, 12.09], [1.83, 1.83, 14.68], [0.0, 0.0, 17.27], [1.85, 1.49, 19.96], [0.32, 0.59, 23.43], [7.26, 3.65, 6.62], [1.8, 5.48, 9.36], [-0.0, 3.66, 12.09], [1.83, 5.49, 14.68], [-0.0, 3.66, 17.27], [1.86, 5.84, 19.97], [0.06, 3.67, 22.07], [7.26, 7.31, 6.62], [1.8, 9.14, 9.36], [-0.0, 7.32, 12.09], [1.83, 9.15, 14.68], [-0.0, 7.32, 17.27], [2.05, 9.14, 21.24], [0.2, 6.78, 23.42], [3.6, 10.97, 6.62], [5.46, 1.82, 9.36], [3.66, -0.0, 12.09], [5.49, 1.83, 14.68], [3.66, -0.0, 17.27], [5.5, 1.51, 19.96], [3.86, 0.62, 23.45], [3.6, 3.65, 6.62], [5.46, 5.48, 9.36], [3.66, 3.66, 12.09], [5.49, 5.49, 14.68], [3.66, 3.66, 17.27], [5.52, 5.87, 19.97], [3.7, 3.69, 22.1], [3.6, 7.31, 6.62], [5.46, 9.14, 9.36], [3.66, 7.32, 12.09], [5.49, 9.15, 14.68], [3.66, 7.32, 17.27], [5.69, 9.23, 21.27], [3.97, 6.76, 23.45], [3.89, 9.18, 46.73], [3.9, 0.74, 47.14], [3.89, 6.64, 47.14], [2.06, 0.94, 45.22], [1.96, 9.17, 45.08], [5.83, 9.19, 45.08], [5.72, 0.94, 45.23], [3.88, 6.5, 43.24], [3.91, 0.88, 43.24], [3.89, 9.18, 43.19], [5.73, 6.43, 41.25], [5.73, 9.13, 41.27], [2.06, 9.23, 41.27], [0.23, 9.18, 39.35], [3.93, 0.94, 39.34], [3.86, 6.43, 39.34], [3.89, 9.18, 39.34], [2.06, 9.23, 37.41], [5.72, 9.13, 37.42], [5.73, 6.43, 37.43], [3.9, 3.69, 35.42], [3.89, 6.39, 35.44], [3.9, 0.99, 35.44], [2.06, 6.43, 33.51], [5.69, 9.18, 33.51], [2.1, 9.18, 33.51], [5.72, 6.43, 33.51], [3.89, 0.99, 31.58], [3.9, 6.38, 31.58], [3.89, 3.69, 31.6], [2.06, 6.43, 29.66], [2.08, 9.11, 29.64], [5.71, 9.24, 29.64], [3.89, 9.18, 27.65], [3.99, 6.44, 27.77], [3.8, 0.93, 27.77], [0.23, 9.18, 27.68], [5.72, 9.34, 25.77], [2.06, 9.02, 25.77], [2.06, 6.45, 26.09], [0.23, 3.69, 46.73], [0.23, 6.23, 47.14], [0.23, 1.15, 47.14], [5.72, 6.43, 45.22], [5.62, 3.68, 45.08], [2.17, 3.7, 45.08], [2.06, 6.43, 45.23], [0.22, 1.01, 43.24], [0.24, 6.37, 43.24], [0.23, 3.69, 43.19], [2.07, 0.94, 41.25], [2.07, 3.64, 41.27], [5.72, 3.74, 41.27], [3.89, 3.69, 39.35], [0.27, 6.43, 39.34], [0.2, 0.94, 39.34], [0.23, 3.68, 39.34], [5.73, 3.74, 37.41], [2.06, 3.64, 37.42], [2.07, 0.94, 37.43], [0.24, 9.18, 35.42], [0.23, 0.9, 35.44], [0.24, 6.48, 35.44], [5.72, 0.94, 33.51], [2.03, 3.68, 33.51], [5.76, 3.69, 33.51], [2.06, 0.94, 33.51], [0.23, 6.48, 31.58], [0.24, 0.89, 31.58], [0.23, 9.18, 31.6], [5.73, 0.95, 29.66], [5.74, 3.63, 29.62], [2.05, 3.75, 29.62], [0.23, 3.69, 27.62], [0.33, 0.95, 27.77], [0.14, 6.42, 27.77], [3.89, 3.69, 27.64], [2.06, 3.88, 25.73], [5.72, 3.49, 25.73], [5.72, 0.93, 26.09]], "relaxed_positions_A": [[7.26, 10.97, 6.62], [1.8, 1.82, 9.36], [0.0, 0.0, 12.09], [1.83, 1.83, 14.68], [0.0, 0.0, 17.27], [1.85, 1.53, 19.96], [0.29, 0.63, 23.51], [7.26, 3.65, 6.62], [1.8, 5.48, 9.36], [0.0, 3.66, 12.09], [1.83, 5.49, 14.68], [0.0, 3.66, 17.27], [1.85, 5.81, 19.95], [0.03, 3.68, 22.1], [7.26, 7.31, 6.62], [1.8, 9.14, 9.36], [0.0, 7.32, 12.09], [1.83, 9.15, 14.68], [0.0, 7.32, 17.27], [2.07, 9.15, 21.27], [0.23, 6.75, 23.49], [3.6, 10.97, 6.62], [5.46, 1.82, 9.36], [3.66, 0.0, 12.09], [5.49, 1.83, 14.68], [3.66, 0.0, 17.27], [5.5, 1.56, 19.94], [3.89, 0.64, 23.52], [3.6, 3.65, 6.62], [5.46, 5.48, 9.36], [3.66, 3.66, 12.09], [5.49, 5.49, 14.68], [3.66, 3.66, 17.27], [5.51, 5.83, 19.98], [3.68, 3.68, 22.11], [3.6, 7.31, 6.62], [5.46, 9.14, 9.36], [3.66, 7.32, 12.09], [5.49, 9.15, 14.68], [3.66, 7.32, 17.27], [5.72, 9.21, 21.3], [3.95, 6.74, 23.52], [3.89, 9.18, 46.73], [3.89, 0.74, 47.13], [3.89, 6.64, 47.13], [2.06, 0.94, 45.21], [1.95, 9.17, 45.07], [5.83, 9.19, 45.07], [5.72, 0.94, 45.23], [3.88, 6.5, 43.24], [3.9, 0.88, 43.24], [3.89, 9.18, 43.18], [5.72, 6.43, 41.25], [5.72, 9.13, 41.27], [2.06, 9.23, 41.27], [0.23, 9.18, 39.34], [3.93, 0.94, 39.34], [3.86, 6.43, 39.34], [3.89, 9.18, 39.33], [2.06, 9.23, 37.41], [5.72, 9.13, 37.41], [5.72, 6.43, 37.42], [3.89, 3.69, 35.42], [3.89, 6.39, 35.44], [3.89, 0.99, 35.44], [2.06, 6.43, 33.51], [5.69, 9.18, 33.51], [2.1, 9.18, 33.51], [5.72, 6.43, 33.51], [3.89, 0.99, 31.58], [3.9, 6.38, 31.58], [3.89, 3.69, 31.59], [2.06, 6.43, 29.65], [2.07, 9.11, 29.62], [5.71, 9.24, 29.62], [3.89, 9.18, 27.64], [3.98, 6.44, 27.73], [3.81, 0.93, 27.73], [0.23, 9.18, 27.66], [5.72, 9.33, 25.75], [2.07, 9.03, 25.75], [2.06, 6.45, 26.03], [0.23, 3.69, 46.73], [0.23, 6.23, 47.13], [0.23, 1.15, 47.13], [5.72, 6.43, 45.21], [5.62, 3.68, 45.07], [2.17, 3.7, 45.07], [2.06, 6.44, 45.23], [0.22, 1.01, 43.24], [0.24, 6.37, 43.24], [0.23, 3.69, 43.18], [2.06, 0.94, 41.25], [2.06, 3.64, 41.27], [5.72, 3.74, 41.27], [3.89, 3.69, 39.34], [0.27, 6.43, 39.34], [0.2, 0.94, 39.34], [0.23, 3.68, 39.33], [5.72, 3.74, 37.41], [2.06, 3.64, 37.41], [2.06, 0.94, 37.42], [0.23, 9.18, 35.42], [0.23, 0.9, 35.44], [0.23, 6.48, 35.44], [5.72, 0.94, 33.51], [2.03, 3.68, 33.51], [5.76, 3.69, 33.51], [2.06, 0.94, 33.51], [0.23, 6.48, 31.58], [0.24, 0.89, 31.58], [0.23, 9.18, 31.59], [5.72, 0.95, 29.65], [5.73, 3.63, 29.59], [2.06, 3.74, 29.59], [0.23, 3.69, 27.61], [0.32, 0.95, 27.73], [0.15, 6.42, 27.73], [3.89, 3.69, 27.61], [2.06, 3.89, 25.69], [5.72, 3.49, 25.69], [5.72, 0.92, 26.03]], "largest_force_eV_per_A": 0.033}, "notes_on_the_results": {"warnings": ["The joined cell has rearranged, moving an atom of Ar in Ar by 1.5 Å, and another search could end elsewhere."]}, "run_times": ["structure search with the learned potential PET-MAD and D3 (122 atoms): 121 s on 16 vCPUs (Intel Xeon).", "r²SCAN+rVV10 potentials and edges of a bulk crystal in our DFT code, 2 runs (1 to 20 atoms): 9 s each on 16 vCPUs (AMD EPYC, Intel Xeon).", "HSE06 band edges of a bulk crystal in our DFT code (1 atoms): 5 s on 16 vCPUs (AMD EPYC).", "HSE06 band edges of a bulk crystal in our DFT code (20 atoms): 35 s on 60 vCPUs (AMD EPYC).", "r²SCAN+rVV10 relaxation of a slab in our DFT code, 3 runs (42 to 122 atoms): 26 to 246 s each on 16 vCPUs (Intel Xeon).", "r²SCAN+rVV10 single point of a slab in our DFT code, 3 runs (42 to 122 atoms): 34 to 178 s each on 16 vCPUs (Intel Xeon)."]}